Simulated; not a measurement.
{"formula": "Sr3AgSbO6", "space_group": "R-3c", "property": "lattice thermal conductivity", "of": {"temperature_K": 300}, "method": {"name": "the phonons' Boltzmann equation with three-phonon, four-phonon and isotope scattering, and wave-like tunnelling between branches, on forces from r²SCAN", "program": "The DFT code, phono3py 4.13 and FourPhonon 1.3, with our own scripts for the force constants", "known_error": "In our test of r²SCAN near 300 K on 44 crystals that are bonded in three dimensions, it lay typically 13% above single crystals' measured values and 50% above polycrystals', and one in ten was off by a factor of 2."}, "notes": ["The crystal is taken as perfectly ordered, and any mixing of its elements on one kind of site, as in a solid solution, would usually lower the conductivity, and greatly if their masses differ widely.", "The conductivity is a mean over directions, for the perfect lattice as it is at 0 K, whether or not that survives to this temperature.", "The force constants were fitted to the forces in 64 randomly displaced supercells, with Born charges found by perturbation theory with r²SCAN.", "The strongest bonds set the cubic forces' share, which says little of a loosely held atom.", "The carriers' medians are weighted by the heat that each mode carries, and that of the free path needn't be the product of the other two. These medians follow whichever modes still carry the heat, so more scattering can raise them.", "Branches are counted from the lowest at each wavevector.", "The phonons' mesh has 375 wavevectors, and a listed mode's share of the heat is that of all its equivalent wavevectors together. The modes nearest Γ also stand for the longer waves that the mesh misses, so their shares, and those of the lowest frequencies, depend on the mesh.", "Tunnelling between branches is in the conductivity, and is left out of the shares of the heat and of the medians.", "Wavevectors q are in the reciprocal axes of the conventional cell.", "The values leave out spin–orbit coupling.", "The remaining notes are on the crystal's structure and ground state.", "r²SCAN puts Cu's and Ag's filled d levels too high, so such a compound's gap is typically 0.8 to 1.5 eV too narrow, and can close."], "values": {"conductivity_W_per_m_K": 2.4, "conductivity_by_axis_W_per_m_K": {"a": 2.1, "b": 2.1, "c": 3.0}, "isotopically_pure_conductivity_W_per_m_K": 2.4, "conductivity_in_100_nm_grains_W_per_m_K": 1.9, "conductivity_by_axis_within_one_100_nm_grain_W_per_m_K": {"a": 1.6, "b": 1.6, "c": 2.4}, "frequency_below_which_heat_is_carried_in_100_nm_grains_cm-1": {"50%": 77, "90%": 225}, "percent_of_heat_by_the_lowest_three_branches_in_100_nm_grains": 37, "lattice_thermal_diffusivity_mm2_per_s": 1.0, "isochoric_heat_capacity_MJ_per_m3_K": 2.35, "heat_carriers": {"median_free_path_nm": 14, "median_speed_km_per_s": 2.4, "median_lifetime_ps": 5.2, "percent_of_heat_capacity_that_carries_half_the_heat": 0.78}, "frequency_below_which_heat_is_carried_cm-1": {"50%": 52, "90%": 195}, "percent_of_heat_by_frequency_cm-1": {"0 to 50": 50, "50 to 100": 22, "100 to 150": 13, "150 to 200": 5, "200 to 250": 2, "250 to 300": 2, "300 to 350": 0, "350 to 400": 1, "over 400": 4}, "percent_of_heat_by_branch": {"1": 17, "2": 20, "3": 13, "4": 0, "5": 6, "6": 4, "7 to 66": 39}, "modes_that_carry_the_most_heat": [{"branch": 1, "at": "q = (1/5, 0, 0)", "equivalent_wavevectors": 6, "frequency_cm-1": 21, "speed_km_per_s": 2.6, "lifetime_ps": 33, "percent_of_heat": 4.7}, {"branch": 3, "at": "q = (1/5, 0, 0)", "equivalent_wavevectors": 6, "frequency_cm-1": 39, "speed_km_per_s": 4.0, "lifetime_ps": 14, "percent_of_heat": 4.6}, {"branch": 2, "at": "q = (1/5, 0, 0)", "equivalent_wavevectors": 6, "frequency_cm-1": 22, "speed_km_per_s": 2.7, "lifetime_ps": 29, "percent_of_heat": 4.4}, {"branch": 3, "at": "q = (0, 0, 1/5)", "equivalent_wavevectors": 2, "frequency_cm-1": 33, "speed_km_per_s": 5.9, "lifetime_ps": 26, "percent_of_heat": 4.3}, {"branch": 2, "at": "q = (0, 1/5, 1/5)", "equivalent_wavevectors": 6, "frequency_cm-1": 30, "speed_km_per_s": 2.9, "lifetime_ps": 30, "percent_of_heat": 4.0}, {"branch": 2, "at": "q = (1/5, 0, 1/5)", "equivalent_wavevectors": 6, "frequency_cm-1": 31, "speed_km_per_s": 3.0, "lifetime_ps": 27, "percent_of_heat": 3.9}, {"branch": 3, "at": "q = (1/5, 0, 1/5)", "equivalent_wavevectors": 6, "frequency_cm-1": 47, "speed_km_per_s": 4.0, "lifetime_ps": 10, "percent_of_heat": 2.7}, {"branch": 1, "at": "q = (0, 1/5, 1/5)", "equivalent_wavevectors": 6, "frequency_cm-1": 24, "speed_km_per_s": 2.4, "lifetime_ps": 28, "percent_of_heat": 2.7}], "heat_capacity_weighted_anharmonic_linewidth_percent_of_frequency": 3.3, "cubic_forces_at_classical_thermal_displacements_percent_of_harmonic": 16, "four_phonon_percent_of_heat_carrying_phonons_scattering": 13, "tunnelling_percent_of_conductivity": 18}, "structure": {"cell": {"a": 9.722, "c": 11.971}, "sites": [["Ag", "6a", 0, 0, 0.25], ["Sr", "18e", 0.348, 0, 0.25], ["Sb", "6b", 0, 0, 0], ["O", "36f", 0.0246, 0.1811, 0.4048]], "relaxed_in": "r²SCAN", "starting_structure": "a guess, made by putting other elements into another crystal's structure, and relaxing or resizing it with learned potentials"}, "ground_state": {"method": "r²SCAN", "program": "dft", "energy_above_hull_meV_per_atom": 0, "magnetic_order": "none"}, "notes_on_the_results": {"notes": ["The conductivity would be 13% higher without four-phonon scattering, and unchanged in the relaxation-time approximation.", "Our own correction for the longest sound waves, which phono3py's mesh samples poorly, gives 12% of the conductivity.", "The grains' walls are taken to scatter every phonon. The conductivity in grains includes 0.42 W/(m K) of tunnelling, which was calculated again with the walls' scattering added to the modes' widths. The values by axis within one grain include tunnelling.", "Tunnelling isn't calculated again for the mean values without four-phonon scattering and with one isotope of each element, but is held at 0.42 W/(m K).", "By the fitted force constants, the lowest optical mode at Γ is 51 cm⁻¹, moving the atoms mostly perpendicular to c, with 93% of its kinetic energy on Ag; and the lowest mode of the waves that double the cell, at q = (1/2, 0, 1/2), is 48 cm⁻¹, moving the atoms mostly perpendicular to c, with 82% of its kinetic energy on Ag and 15% on Sr. A mode can be low because its atoms are heavy, so these shares needn't show which atom is held most loosely.", "A separate calculation of its harmonic spectrum, by frozen waves, found no imaginary mode at its own wavevectors."]}, "run_times": {"this_property": ["Drawing of randomly displaced supercells: 3 s on 4 vCPUs (AMD EPYC).", "r²SCAN single point, 66 runs: from 5 s (66 atoms, 4 k-points) to 44 s (110 atoms, 2×2×2 k-mesh) on 16 vCPUs (AMD EPYC), summing to 16 min.", "r²SCAN single point, 2 runs (88 atoms, 2 k-points): 24 to 26 s each on 4 vCPUs (AMD EPYC).", "r²SCAN DFPT permittivity and Born charges with their ground state (22 atoms, 54 k-points, further k-points of its own for the field's response): 23 s on 16 vCPUs (AMD EPYC).", "phono3py and FourPhonon, phonon Boltzmann transport with three-phonon scattering and randomly sampled four-phonon processes, after a fit of force constants to given forces (22 atoms, 375 three-phonon q-points): 6.1 min on 16 vCPUs (AMD EPYC).", "Together these used 6.2 vCPU-hours."]}}